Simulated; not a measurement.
{"formula": "Gd2CI2", "space_group": "P-3m1", "property": "Bader charges", "method": {"name": "r²SCAN+rVV10, with Bader's analysis of the density", "program": "our DFT code", "known_error": "In our tests on over 100 crystals, our DFT code's and VASP's mean charges of an element differed by 0.01 e in the median, and by about 0.3 e at most, in perchlorates, where our DFT code's match a calculation with all the electrons."}, "notes": ["A Bader charge is not an oxidation state: in a salt it's usually smaller, and in an alloy it also counts how the atoms share the space.", "Our own script averages the atoms' charges, and gives any maximum of the density on a bond between two like atoms of a non-metal or metalloid to those atoms.", "The values leave out spin–orbit coupling.", "The remaining notes are on the crystal's structure and ground state.", "With spin–orbit coupling a gap in r²SCAN+rVV10 is usually too narrow, so it needn't be nearer the real one than the gap without.", "r²SCAN+rVV10 can choose the wrong magnetic order, or give one to a crystal that really has none."], "caution": "The crystal's structure or ground state is in some doubt; see the notes after the results.", "values": {"mean_charges_e": {"Gd": 1.73, "C": -2.15, "I": -0.65}, "mean_basin_volumes_Å3": {"Gd": 17.4, "C": 21.5, "I": 41.1}}, "structure": {"cell": {"a": 3.896, "c": 10.536}, "sites": [["Gd", "2d", "1/3", "2/3", 0.1266], ["C", "1a", 0, 0, 0], ["I", "2d", "1/3", "2/3", 0.6672]], "relaxed_in": "r²SCAN+rVV10", "starting_structure": "a guess, made by putting other elements into a known structure and scaling its cell"}, "ground_state": {"method": "r²SCAN+rVV10", "program": "our DFT code", "energy_above_hull_meV_per_atom": 52, "magnetic_order": "antiferromagnetic", "kind_of_order_is_decided_in_this_method": false}, "notes_on_the_results": {"notes": ["The remaining notes are on the crystal's structure and ground state.", "The magnetic order is undecided, since the lowest states are too close to rank with confidence.", "The gap depends on the order: in r²SCAN+rVV10 and on the same k-points, another state, with a net moment of 14.0 μB per formula unit, has a gap that is 0.53 eV narrower.", "At its size, the gap in r²SCAN+rVV10 is typically 20 to 40% too narrow, by our tests, and can be under half the real one."]}, "run_times": {"this_property": ["Our DFT code, r²SCAN+rVV10 single point with Bader charges (10 atoms, 200 k-points, spin-polarised): 67 s on 16 vCPUs (Intel Xeon)."]}}